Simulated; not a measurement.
{"property": "local vibrational modes of a defect", "host": "hexagonal La₂O₃", "formula": "La2O3", "defect": "a vacancy of La paired with an interstitial H", "symbol": "v_La–H_i", "charge": "-2", "space_group_of_the_host": "P-3m1", "series": ["Local modes of an interstitial H paired with another defect, in hexagonal La₂O₃", "Local modes of v_La–H_i in hexagonal La₂O₃, by charge", "Local modes of v_La–H_i(-2) across hosts"], "method": "Every value is calculated by DFT, and not measured, in the plane-wave PAW program VASP 6.6.1, and is in the meta-GGA r²SCAN unless it's under another method's name. The cell has 70 sites, on the lattice of r²SCAN in our DFT code, with one mean-value k-point, a cutoff of 500 eV and the PAW files H_GW, La_GW and O_GW_new. Its charge has a uniform background, and its forces no correction for that. Each run began with a rough one in PBEsol, from neutral atoms, whose mismatch in charge can set off a BRMIX warning there. The form and spin that it starts from were the lowest at this charge in HSE06, in a search of many sites, shapes and spins in our DFT code, on an earlier build, in which this charge is stable for some Fermi levels. That leaves out states whose carrier spreads into the host's bands. Such a search misses a lower form in about 4% of cases. r²SCAN relaxed that start, and moved the light atom (H#1) by ±0.02 Å along three axes. The other force constants began as the perfect supercell's in r²SCAN, with guessed springs for new bonds. Those that a local mode needs were then calculated, by further moves along it, until at least 95% of it lay along calculated moves. That analysis is by our own code. To compare methods, the screened hybrid HSE06 and the GGAs PBEsol and RPBE were each set to relax the defect in that cell, and to move it there along the highest of those modes, up to three (only the highest of a degenerate set), allowing for a small change in their shape. All keep that one lattice. Each method's own would change its values. A stretch's anharmonic levels solve Schrödinger's equation on r²SCAN's curve along that mode alone. That leaves out its coupling to bends, rotation and the neighbours' own motion, which matters most for H between two atoms or in a strong hydrogen bond. There is no dispersion term, spin–orbit coupling, temperature or zero-point expansion of the lattice.", "lab_check": "For modes of H, r²SCAN passed a check against 43 measured lines, mostly stretches, in Si, Ge, III–V and II–VI compounds and oxides. Taking the anharmonic fundamental where one is given, it was 3.3% off on average and 12% at worst, and its changes between defects in one host were 15% off, with the right sign in all 61 that were over 3%. Ten of those stretches have only a harmonic value, which was 5% too high on average. With the same anharmonic shifts, HSE06 was about 4% off (mostly too high), PBEsol 6% (mostly too low) and RPBE 3%. Over both H and heavier atoms, 45 isotope shifts were 4.6% off. Most of the measured lines were read in abstracts, reviews and tables, and no mode in a gap of the host's bands was among them.", "known_error": "In 95 defects in oxides, nitrides and other crystals with wide gaps, a cell of about twice this size changed local modes by 0.5% on average and 2.6% at most, but for one that relaxed otherwise. A 2×2×2 k-mesh changed those of about 120 defects by 0.2% on average and 3% at most. Harder PAW files at 950 eV changed 115 defects' modes by 0.5% on average and 7% at most. Moving every atom changed three defects' by at most 0.2%. A mode near a band's edge can count as local in one cell and not in another, and one can be missed if it's weakly localised, above all in a gap, or if it lies mostly on a displaced neighbour. Under 1,000 cm⁻¹ HSE06's values, which come from its forces, are now and then rough. ", "definitions": "A local mode here lies outside the perfect crystal's phonon bands (over 1% above their top, or in a gap and 2.5% clear of them), and has at least 30% of its kinetic energy on the light atoms and their neighbours. The defect's other atoms may have modes of their own, which are given apart, and only where they were calculated and lie over 2% above the bands. The point group is that of the atoms within about 3 Å of the defect, to 0.05 Å. Modes that it makes degenerate are given as one, at their mean, since the cell's shape and its k-points can split them, and can lower the point group too. Wavenumbers are harmonic unless they're called anharmonic, and are for each element's commonest isotope. Whether a mode shows in infrared absorption or Raman scattering isn't calculated. A light atom's force constants and own wavenumbers are with every other atom held, along its three principal axes, and aren't lines of a spectrum. Its quartiles are those of the wavenumbers among which its kinetic energy along that axis is shared once all atoms move. Inside the host's bands these are rough, since they rest mostly on the perfect crystal's force constants, and are no sharp lines. A small v is a vacancy.", "notes": ["HSE06 has no value for a mode that may mix strongly with others in that method, or that it found unstable."], "structure_in_r²SCAN": {"shape": "One H lies between the sites, with 1 O at 0.97 Å. A 7-fold site of La is empty, 1.13 Å from the H. Of the host's other atoms, these have drawn together: La–O from 3.68 to 2.72 Å.", "point_group": "C1, but within 0.15 Å of Cs", "atoms_Å": {"H#1": "0.000 0.000 0.000", "O#2": "0.796 0.475 -0.274", "O#3": "-0.955 -0.473 -2.918", "O#4": "-0.948 -2.816 -0.383"}, "largest_force_left_eV/Å": 0.01}, "electrons_in_r²SCAN": {"net_spin_μB": 0, "least_gap_within_one_spin_at_the_k_point_eV": 4.25, "energies_of_other_net_spins_above_it_unrelaxed_eV": {"2 μB": 4.26}}, "top_of_the_host's_phonon_bands_in_r²SCAN": "552 cm⁻¹, from the force constants of a perfect cell of 120 sites. Those lack the long-range field of the longest longitudinal optical waves, which may lie higher, or in a gap. Without that field a gap among the optical bands can also close, and a mode in it then isn't listed.", "local_modes": [{"r²SCAN_wavenumber_cm⁻¹": 3727, "degeneracy": 1, "lies": "575% above the host's phonon bands", "motion": "It mainly stretches O#2–H#1.", "shares_of_its_kinetic_energy": {"H#1": 0.94, "O#2": 0.06}, "moves_for_a_longest_of_1": {"H#1": "-0.82 -0.49 0.29", "O#2": "0.05 0.03 -0.02"}, "changes_of_bonds_with_those_moves": {"H#1–O#2": 1.06}, "direction_of_H#1's_move": "73° from the c axis", "isotopes_in_r²SCAN": [{"change": "D in place of H at H#1", "wavenumber_cm⁻¹": 2713, "shift_cm⁻¹": -1014.5, "ratio_of_H's_to_D's": 1.374}, {"change": "¹⁸O in place of ¹⁶O at O#2", "wavenumber_cm⁻¹": 3715, "shift_cm⁻¹": -12.1}], "anharmonic_in_r²SCAN": {"fundamental_cm⁻¹": 3572, "change_from_the_harmonic_%": -4.2, "first_overtone_cm⁻¹": 6986, "fundamental_with_D_cm⁻¹": 2631, "ratio_of_H's_to_D's": 1.358, "change_in_O#2–H#1_in_Å_and_energy_in_eV": ["-0.249 2.925", "-0.124 0.508", "0.000 0.000", "0.124 0.285", "0.249 0.889", "0.373 1.582"]}, "by_method_cm⁻¹": {"r²SCAN": 3727, "HSE06": 3795, "PBEsol": 3624, "RPBE": 3666}, "methods'_range_as_%_of_their_mean": 4.6}, {"r²SCAN_wavenumber_cm⁻¹": 629, "degeneracy": 1, "lies": "14% above the host's phonon bands", "motion": "H#1 moves across its bond to O#2: a bend, or wag.", "shares_of_its_kinetic_energy": {"H#1": 0.88, "O#2": 0.05}, "moves_for_a_longest_of_1": {"H#1": "-0.20 -0.20 -0.96", "O#2": "0.02 0.01 0.06"}, "direction_of_H#1's_move": "17° from the c axis", "isotopes_in_r²SCAN": [{"change": "D in place of H at H#1", "no_value": "It then mixes with other modes, or no longer counts as local."}, {"change": "¹⁸O in place of ¹⁶O at O#2", "wavenumber_cm⁻¹": 627, "shift_cm⁻¹": -1.7}], "by_method_cm⁻¹": {"r²SCAN": 629, "HSE06": 639, "PBEsol": 600, "RPBE": 626}, "methods'_range_as_%_of_their_mean": 6.2}, {"r²SCAN_wavenumber_cm⁻¹": 558, "degeneracy": 1, "lies": "1% above the host's phonon bands, but so near them that the longest longitudinal optical waves, which the cell lacks, may reach it", "motion": "H#1 moves across its bond to O#2: a bend, or wag.", "shares_of_its_kinetic_energy": {"H#1": 0.48, "O#4": 0.07, "O#3": 0.06, "O#2": 0.04}, "moves_for_a_longest_of_1": {"H#1": "0.53 -0.85 0.07", "O#2": "-0.04 0.06 0.00", "O#3": "-0.05 0.07 0.01", "O#4": "-0.10 -0.02 0.01"}, "direction_of_H#1's_move": "86° from the c axis", "isotopes_in_r²SCAN": [{"change": "D in place of H at H#1", "no_value": "It then mixes with other modes, or no longer counts as local."}], "by_method_cm⁻¹": {"r²SCAN": 558, "PBEsol": 533, "RPBE": 555}, "methods'_range_as_%_of_their_mean": 4.6}], "light_atoms_in_r²SCAN": [{"atom": "H#1", "neighbours_Å": {"O#2": 0.967}, "principal_axes": [{"axis": "-0.82 -0.49 0.29", "force_constant_eV/Å²": 48.5, "own_wavenumber_cm⁻¹": 3618, "quartiles_cm⁻¹": [3730, 3730, 3730]}, {"axis": "0.21 0.21 0.96", "force_constant_eV/Å²": 1.36, "own_wavenumber_cm⁻¹": 605, "quartiles_cm⁻¹": [630, 630, 630]}, {"axis": "-0.53 0.85 -0.07", "force_constant_eV/Å²": 0.96, "own_wavenumber_cm⁻¹": 510, "quartiles_cm⁻¹": [490, 540, 560]}], "harmonic_zero_point_energy_saved_by_D_meV": 83}], "bonds_by_method_Å": {"H#1–O#2": {"r²SCAN": 0.967, "HSE06": 0.963, "PBEsol": 0.978, "RPBE": 0.973}}, "host_crystal": {"primitive_cell_Å": ["3.9352 0.0000 0.0000", "-1.9676 3.4080 0.0000", "0.0000 0.0000 6.1270"], "supercell_matrices": {"70 sites": [[2, -1, 0], [-1, -3, -1], [1, 3, -1]]}}, "run_times": ["r²SCAN relaxation, force constants and local modes, in VASP, in the small cell (70 atoms): 5,078 s on 16 vCPUs (AMD EPYC).", "HSE06 relaxation and displacements, in VASP, in the small cell (70 atoms): 4,845 s on 32 vCPUs (AMD EPYC).", "PBEsol relaxation and displacements, in VASP, in the small cell (70 atoms): 1,700 s on 16 vCPUs (AMD EPYC).", "RPBE relaxation and displacements, in VASP, in the small cell (70 atoms): 1,175 s on 16 vCPUs (Intel Xeon).", "r²SCAN single point at another spin, in VASP, in the small cell (70 atoms): 549 s on 16 vCPUs (AMD EPYC)."]}